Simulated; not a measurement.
{"property": "energy of slip along a plane", "host": "BN", "host_structure": "zinc-blende", "slip": "slip by 1/6[1 1 -2] on (1 1 1), in the glide set", "condition": "2×10²⁰ free holes per cm³", "series": ["The slip by 1/6[1 1 -2] on (1 1 1), in the glide set in zinc-blende BN, by free carriers"], "definition": "It's the generalised stacking-fault energy: the excess over the perfect crystal, for each unit of area, as the crystal above a plane slips on that below. Its highest value is the unstable fault energy, and isn't a dislocation's Peierls barrier. On the straight path the atoms and the cell relax only along the normal. No atom relaxes along the vector, and the plane keeps its smallest cell, so a lower route may exist. The carriers have a uniform background of opposite charge in place of dopants, in the neutral crystal's lattice. The smearing weakens their binding, and a deep level can draw only on the carriers of this short cell.", "method": "r²SCAN, with plane waves and PAW, in a leaning periodic cell of 22 atoms with no vacuum, and one slip plane in its 23 Å. The learned potential PET-MAD mapped 77 shifts, up to 0.5 Å to either side of the straight path, in the unstrained neutral crystal. It found no route over 4% lower, and r²SCAN's top fell by under 2% when it was shaken and freed sideways. The plane waves faded out smoothly about a cutoff of 510 eV, with Gaussian smearing of 0.1 eV, and energies are taken to zero width. It was relaxed on 14×14×1 k-points, and its energy is on 32×32×2. The DFT code's search for lower electronic states ran on each final structure, and included magnetic ones. HSE06, PBEsol and LDA repeated the highest points and the end as single points on r²SCAN's structures, at 480, 480 and 480 eV. The structures were scaled by 0.999 for PBEsol and 0.992 for LDA, which brings the pure host to that functional's own volume. HSE06 took the coarser mesh, and its energies add r²SCAN's change from that to the finer one. There is no spin–orbit coupling, and no vibration or temperature. Neighbours are listed out to 1.91 Å, or to 1.22 times the nearest one's distance if that is more.", "known_errors": "The energy of slip hasn't been checked against measurements. Cells half as long again moved six curves' tops by 0.3% on average. A search on a wider grid, with about four times the points, found no lower unbroken path for any of 20 curves drawn at random. The effect of strain or of carriers hasn't been checked against measurements.", "geometry_r2SCAN": {"vector_in_the_printed_cells_ang": [1.276, 0.737, 0.0], "its_length_ang": 1.474, "gap_between_the_atomic_planes_ang": 0.521}, "straight_path": {"highest_energy_mJ_per_m2": {"r2SCAN": 3435, "HSE06": 3554, "PBEsol": 3469, "LDA": 3643}, "agreement": "The methods agree on the sign. They span 208, or 6% of their mean size.", "its_share_of_the_vector": 0.5, "steepest_slope_r2SCAN_GPa": 74.83, "curve_r2SCAN": {"share_of_the_vector": [0.1, 0.2, 0.3, 0.4, 0.5, 0.6, 0.7, 0.8, 0.9, 1.0], "energy_mJ_per_m2": [506, 1545, 2544, 3200, 3435, 3241, 2629, 1681, 686, 206], "restoring_stress_GPa": [59.88, 74.4, 57.85, 30.53, 1.36, -27.69, -54.61, -70.98, -57.32, 0.0], "expansion_along_the_normal_ang": [0.01, 0.03, 0.05, 0.06, 0.07, 0.07, 0.06, 0.05, 0.04, 0.04], "shortest_distance_across_the_plane_ang": ["N–B 1.51", "N–B 1.47", "N–B 1.45", "N–B 1.44", "N–B 1.43", "N–B 1.44", "N–B 1.45", "N–B 1.47", "N–B 1.51", "N–B 1.57"]}, "at_the_highest_point_r2SCAN": {"on_the_coarser_mesh_mJ_per_m2": 3435, "nearest_inequivalent_atoms": [{"element": "N", "height_ang": -2.39, "neighbours_ang": "4 B at 1.563", "bader_charge_e": -2.26}, {"element": "B", "height_ang": -1.87, "neighbours_ang": "1 N at 1.544, 3 N at 1.564", "bader_charge_e": 2.27}, {"element": "N", "height_ang": -0.33, "neighbours_ang": "2 B at 1.432, 1 B at 1.544", "bader_charge_e": -2.28}, {"element": "B", "height_ang": 0.33, "neighbours_ang": "2 N at 1.432, 1 N at 1.531", "bader_charge_e": 2.3}, {"element": "N", "height_ang": 1.86, "neighbours_ang": "1 B at 1.531, 3 B at 1.566", "bader_charge_e": -2.29}, {"element": "B", "height_ang": 2.38, "neighbours_ang": "1 N at 1.552, 3 N at 1.566", "bader_charge_e": 2.27}], "cell_ang": [[2.552, 0.0, 0.0], [1.276, 2.21, 0.0], [-0.638, -0.368, 22.992]], "atoms_ang": ["B 1.276 0.737 0.286", "N 1.276 0.737 1.844", "B 2.552 1.474 2.368", "N 2.552 1.474 3.927", "B 0.000 0.000 4.450", "N 0.000 0.000 6.010", "B 1.276 0.737 6.533", "N 1.276 0.737 8.092", "B 2.552 1.474 8.617", "N 2.552 1.474 10.161", "B 0.638 0.368 10.812", "N 0.638 0.368 12.343", "B 1.914 1.105 12.871", "N 1.914 1.105 14.424", "B 3.191 1.842 14.952", "N 3.191 1.842 16.506", "B 0.638 0.368 17.034", "N 0.638 0.368 18.588", "B 1.914 1.105 19.115", "N 1.914 1.105 20.670", "B 3.191 1.842 21.197", "N 3.191 1.842 22.753"]}}, "energy_at_the_straight_path's_end_mJ_per_m2": {"r2SCAN": 206, "HSE06": 207, "PBEsol": 176, "LDA": 190}, "perfect_crystal_r2SCAN": {"space_group": "F-43m (216)", "unstrained_cell_to_which_the_indices_refer": {"a_ang": 3.61, "b_ang": 3.61, "c_ang": 3.61, "alpha": 90.0, "beta": 90.0, "gamma": 90.0}, "bulk_modulus_at_fixed_shape_and_sites_GPa": 391, "unstrained_gap_eV": 5.0, "atoms": [{"element": "B", "neighbours_ang": "4 N at 1.563", "bader_charge_e": 2.26}, {"element": "N", "neighbours_ang": "4 B at 1.563", "bader_charge_e": -2.26}]}, "run_times": ["r²SCAN relaxation of the perfect crystal, in the DFT code (2 atoms): 6 s on 8 vCPUs (AMD EPYC).", "a search of paths of slip on the learned potential PET-MAD (12 atoms): 20 s on 16 vCPUs (AMD EPYC).", "r²SCAN single points of the perfect crystal, in the DFT code (22 atoms): 183 s on 8 vCPUs (AMD EPYC 9755).", "r²SCAN relaxations and single points along a slip, in the DFT code, 2 runs (22 atoms): 464 to 1,930 s each on 16 vCPUs (AMD EPYC 9755, Intel Xeon).", "HSE06 single points on r²SCAN's structures, in the DFT code (22 atoms): 176 s on 16 vCPUs (AMD EPYC).", "PBEsol search for the perfect crystal's volume, in the DFT code (2 atoms): 4 s on 8 vCPUs (AMD EPYC).", "PBEsol single points on r²SCAN's structures, in the DFT code (22 atoms): 160 s on 16 vCPUs (Intel Xeon).", "LDA search for the perfect crystal's volume, in the DFT code (2 atoms): 3 s on 8 vCPUs (AMD EPYC).", "LDA single points on r²SCAN's structures, in the DFT code (22 atoms): 173 s on 16 vCPUs (AMD EPYC 9755)."]}